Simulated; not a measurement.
{"formula": "Cs2NaLuI6", "space_group": "Fm-3m", "property": "orbital make-up of the electronic states", "method": {"name": "r²SCAN+rVV10, with Löwdin's projections of the states", "program": "our DFT code", "known_error": "In our tests on 61 crystals, our DFT code and VASP agreed within 0.05 eV on a centre and 1 point on a share nine times in ten, but another choice of orbitals often changes a share by 10 to 60% of itself, and typically moves a centre by 0.1 eV, or by 0.3 for an early metal's d and 0.7 for a metal's p."}, "notes": ["Our DFT code projects the states on free atoms' orbitals, made orthogonal by Löwdin's method, and our own script averages over energy, so counts and shares are approximate.", "A shell's centre is the mean energy of the middle 80% of its filled states, over all its element's atoms, and its marks are the means around their 10% and 90% points. Its count includes its share of the bonds, so a formally empty shell has one too.", "Energies are from the valence-band top, and states are counted down to −12 eV, or −17 for Cs 5p, Lu 5d and I 5p. A shell may have gaps between its marks, so its centre is a mean and needn't be a level. Weight in a distant band can pull a mark far out, and the centre too.", "The shares of the highest filled and the lowest empty state are means over any states that are degenerate with them. Those within 0.3 eV can differ, since a flatter band nearby can outweigh that state.", "The rest of the states lies in shells that aren't named, such as most elements' outer s, or in no orbital, as between the atoms. Most metals' empty p shells aren't projected on, so their neighbours' counts and shares take in part of that weight.", "The empty d shell of Cs isn't projected on, so the other atoms' shares take in part of that weight.", "The d shell of Lu is wide enough to take in part of the neighbours' states, so its weight in the filled states can be too high.", "r²SCAN puts Lu's filled 4f levels too high, so their centre is too shallow.", "These states are calculated without spin–orbit coupling, which would split Cs 5p, I 5p and Lu 4f.", "The remaining notes are on the crystal's structure and ground state.", "The gap of a halide in r²SCAN+rVV10 is typically 25 to 35% too narrow, by our tests.", "With spin–orbit coupling a gap in r²SCAN+rVV10 is usually too narrow, so it needn't be nearer the real one than the gap without."], "values": {"filled_shells": {"Cs 5p": {"electrons_per_atom": 6.0, "centre_eV": -7.5, "lower_mark_eV": -7.5, "upper_mark_eV": -7.5}, "Lu 5d": {"electrons_per_atom": 1.9, "centre_eV": null, "lower_mark_eV": null, "upper_mark_eV": -1.3}, "Lu 4f": {"electrons_per_atom": 14.0, "centre_eV": -4.28, "lower_mark_eV": -4.3, "upper_mark_eV": -4.2}, "I 5p": {"electrons_per_atom": 5.5, "centre_eV": -1.28, "lower_mark_eV": -2.5, "upper_mark_eV": -0.3}}, "shares_within_0.3_eV_of_the_valence_band_top_percent": {"I 5p": 99, "the rest": 1}, "shares_within_0.3_eV_of_the_conduction_band_bottom_percent": {"Lu 5d": 75, "I 5p": 9, "the rest": 16}, "shares_of_the_highest_filled_state_percent": {"I 5p": 100}, "shares_of_the_lowest_empty_state_percent": {"Lu 5d": 72, "I 5p": 10, "the rest": 18}}, "structure": {"cell": {"a": 12.016}, "sites": [["Cs", "8c", 0.25, 0.25, 0.25], ["Na", "4a", 0, 0, 0], ["Lu", "4b", 0.5, 0.5, 0.5], ["I", "24e", 0.255, 0, 0]], "relaxed_in": "r²SCAN+rVV10", "starting_structure": "a guess, made by putting other elements into another crystal's structure, and relaxing or resizing it with learned potentials"}, "ground_state": {"method": "r²SCAN+rVV10", "program": "our DFT code", "energy_above_hull_meV_per_atom": 11, "magnetic_order": "none"}, "notes_on_the_results": {"notes": ["Part of Lu 5d lies far down, among the s bands, which pull its lower mark down to −11.4 eV, and can pull its centre too, which comes out at −2.91 eV, so neither is given as a value.", "The highest energy at which Cs 5p holds most of the states is −7.43 eV, and the next band begins 3.10 eV above that."]}, "run_times": {"this_property": ["Our DFT code, r²SCAN+rVV10 single point with density of states (10 atoms, 4×4×4 k-mesh, 8×8×8 k-mesh for the density of states): 26 s on 16 vCPUs (Intel Xeon)."]}}